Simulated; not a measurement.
{"formula": "Ta7P4", "space_group": "C2/m", "property": "plasma frequency and Fermi velocity", "method": {"name": "r²SCAN", "program": "The DFT code and BoltzTraP2 26.3.1", "known_error": "In our tests on 28 metals, its plasma frequencies missed the measured ones by 13% in the median and were mostly too high, most of all in the magnets Fe and FeSn, at 1.7 and 2.6 times the measured."}, "notes": ["BoltzTraP2 interpolated the bands from 3727 irreducible k-points. The sums over the Fermi surface are at 300 K, without spin–orbit coupling. The plasma frequency is Drude's, unscreened. All electrons are taken to have one mean free path λ, which isn't calculated. Correlations that make electrons heavier are left out."], "structure": {"cell": {"a": 14.954, "b": 3.416, "c": 13.83, "beta": 104.74}, "sites": [["Ta", "2a", 0, 0, 0], ["Ta", "2d", 0, 0.5, 0.5], ["Ta", "4i", 0.0042, 0, 0.6672], ["Ta", "4i", 0.1751, 0, 0.5387], ["Ta", "4i", 0.1953, 0, 0.3131], ["Ta", "4i", 0.2109, 0, 0.8037], ["Ta", "4i", 0.3365, 0, 0.0265], ["Ta", "4i", 0.4316, 0, 0.8263], ["P", "4i", 0.0647, 0, 0.8504], ["P", "4i", 0.1724, 0, 0.1132], ["P", "4i", 0.3688, 0, 0.3341], ["P", "4i", 0.3748, 0, 0.6019]], "relaxed_in": "r²SCAN", "starting_structure": "a guess, made by putting other elements into another crystal's structure, and relaxing or resizing it with learned potentials"}, "values": {"plasma_frequency_eV": 2.63, "rms_fermi_velocity_1e5_m_per_s": 2.96, "resistivity_times_mean_free_path_1e-16_ohm_m2": 22.6, "lowest_plasma_frequency_eV": 2.5, "highest_plasma_frequency_eV": 2.89, "resistivity_times_mean_free_path_along_best_axis_1e-16_ohm_m2": 19.5, "resistivity_times_mean_free_path_along_worst_axis_1e-16_ohm_m2": 24.9}, "ground_state": {"method": "r²SCAN", "program": "dft", "energy_above_hull_meV_per_atom": 33, "magnetic_order": "none"}, "notes_on_the_results": {"notes": ["The plasma frequency is 2.89 eV at 6° from the normal to the bc plane and 2.50 across that direction, with a root mean square of 2.63. On their own k-mesh, these sums have 0.47 states per eV and atom at the Fermi level.", "The resistivity times λ is 19.5 × 10⁻¹⁶ Ω m² at 10° from the normal to the bc plane, 24.3 along b and 24.9 at 10° from c, with a harmonic mean of 22.6."]}, "run_times": {"this_property": ["r²SCAN single point with band energies, 13 runs (22 atoms, 144 k-points): from 23 s (bands at 64 k-points) to 3.1 min (bands at 932 k-points) on 16 vCPUs, summing to 14 min.", "BoltzTraP2, band interpolation and Boltzmann transport, 4 runs (22 atoms, 11 bands): from 3 s (64 irreducible k-points) to 7 s (1,251 irreducible k-points) on 4 vCPUs, summing to 17 s.", "BoltzTraP2, band interpolation and Boltzmann transport (22 atoms, 11 bands, 3,727 irreducible k-points): 34 s on 32 vCPUs (Intel Xeon).", "Together these used 4.2 vCPU-hours."]}}